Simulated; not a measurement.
{"title": "Diffusion of Cu through ZrN, as an interstitial", "series": ["Cu in conducting nitrides, between the sites", "Guests in ZrN, between the sites"], "method": "Plane-wave PAW DFT in our DFT code, in a neutral periodic cell of the ideal crystal, of fixed size, at 0 K, with no zero-point energy or spin–orbit coupling. The learned potential PET-OMat-S 1.0 proposed starting structures, and gives none of the values. r²SCAN relaxed them with quicker settings: a 2×2×2 k-mesh, a smearing of 0.2 eV, coarser grids, larger cores for a host's late metals, and plane waves that fade out around 390 eV. r²SCAN's energies are single points at those structures, on a 6×6×6 mesh (interpolated from a coarser one) with that cutoff at 510 eV and a search for lower electronic and magnetic states, and are extrapolated from a smearing of 0.1 eV to none. PBEsol, RPBE and optB86b-vdW gave single points on the coarse mesh, with spin only where r²SCAN has moments and with those structures stretched to each one's own lattice, and take r²SCAN's correction for the mesh. HSE06 did likewise at r²SCAN's lattice, for r²SCAN's lowest form and highest saddle alone, though a hybrid on so coarse a mesh is unreliable in a conductor. As a second code, VASP repeated r²SCAN's single points on the coarse mesh, at 600 eV and with its own PAW datasets, and takes the same correction. It's left out where its run seems to have lost the guest's moment, or didn't converge.", "search": "The potential found 6 forms and tried 31 paths between them. r²SCAN then made 10 relaxations, screened the saddles that could matter by single points, and made 3 climbing-image elastic bands, from bent starts. No saddle's vibrations were calculated. The search lets the guest push out a host atom that stays near, but adds no other defect to the ideal crystal. This is diffusion through the perfect lattice, while in a real film grain boundaries are often much faster.", "definitions": "The migration barrier is the highest saddle of the lowest path found on which the guest can travel without end, over the defect's lowest form. The highest saddle over the guest's own element is the solution energy plus the barrier. The guest comes from face-centred cubic Cu. A relaxation volume is by how much the defect would swell a free crystal, and directions are on the conventional cell's three axes.", "known_errors": "Interstitials' barriers in compounds haven't been checked against measurements. In tests, a final mesh 1.6 times as dense moved 9 barriers by 0.01 eV on average (0.4% of their size, and 0.03 eV at most), and 21 vacancies' formation energies by 0.03 eV on average (1.4% of their size, and 0.13 eV at most). Cells of twice the size moved 14 barriers by 0.09 eV on average (3.0% of their size, and 0.39 eV at most), and 12 vacancies' formation energies by 0.07 eV on average (2.3% of their size, and 0.29 eV at most). VASP in our DFT code's place moved 7 barriers by 0.01 eV on average (0.3% of their size, and 0.02 eV at most), and 4 vacancies' formation energies by 0.01 eV on average (0.3% of their size, and 0.02 eV at most). The search can miss a lower path or form. Of 53 routes that a test searched again, twice as hard and with other potentials, 4 ended with a saddle or a resting form over 0.1 eV lower, and 2 with one that much higher, by up to 23% of the barrier. ", "host": {"name": "ZrN", "structure": "rock salt", "space_group": "Fm-3m (225)", "r²SCAN lattice constants, Å": [4.586, 4.586, 4.586], "r²SCAN bulk modulus, GPa": 262, "supercell": "128 sites, at least 12.97 Å from their images", "formation energy, eV per atom": {"r²SCAN": -1.94, "PBEsol": -1.94, "RPBE": -1.54, "optB86b-vdW": -1.95, "r²SCAN in VASP": -1.95}, "r²SCAN mean Bader charges, e": {"Zr": 1.98, "N": -1.98}, "r²SCAN chemical potentials, in eV from the pure elements'": {"Zr-rich (where N vacancies cost nothing)": {"Zr": -0.4, "N": -3.48}, "N-rich (where Zr vacancies cost nothing)": {"Zr": -2.62, "N": -1.26}}}, "values": {"migration barrier, eV": {"r²SCAN": 0.92, "PBEsol": 0.88, "RPBE": 0.9, "optB86b-vdW": 0.81, "HSE06": 1.01, "r²SCAN in VASP": 0.92}, "solution energy, eV": {"r²SCAN": 7.12, "PBEsol": 7.17, "RPBE": 6.94, "optB86b-vdW": 7.21, "r²SCAN in VASP": 7.12}, "highest saddle over the guest's own element, eV": {"r²SCAN": 8.03, "PBEsol": 8.06, "RPBE": 7.84, "optB86b-vdW": 8.02, "r²SCAN in VASP": 8.04}, "directions": "That barrier is for travel in all three dimensions.", "with the guest never resting on a host atom's site": {"lowest such form over the lowest of all, eV": {"r²SCAN": 0.16, "PBEsol": 0.0, "RPBE": 0.19, "optB86b-vdW": 0.0, "r²SCAN in VASP": 0.15}, "migration barrier from that form, eV": {"r²SCAN": 0.76, "PBEsol": 0.88, "RPBE": 0.71, "optB86b-vdW": 0.81, "r²SCAN in VASP": 0.77}}, "agreement": "r²SCAN, PBEsol, RPBE and optB86b-vdW put the migration barrier from 0.81 to 0.92 eV, a spread of 12% of r²SCAN's value."}, "rates": {"about": "Each is log₁₀ of a rate in s⁻¹, as ν exp(−E/kT) with that functional's energy. ν is 3.3 THz, the frequency in a sine-shaped well of the limiting hop's r²SCAN height, length and mass. That leaves out the entropy and the number of equivalent hops, which can add two or more decades, and an error of 0.1 eV is 0.75 decades at 400 °C.", "one interstitial's passages over the highest saddle": {"100 °C": {"r²SCAN": 0.1, "PBEsol": 0.6, "RPBE": 0.3, "optB86b-vdW": 1.6}, "400 °C": {"r²SCAN": 5.7, "PBEsol": 5.9, "RPBE": 5.7, "optB86b-vdW": 6.5}, "800 °C": {"r²SCAN": 8.2, "PBEsol": 8.4, "RPBE": 8.3, "optB86b-vdW": 8.7}}}, "the lowest form, in r²SCAN": {"form": "The guest is on a site of N, 0.08 Å from its centre. An atom of N lies off the sites, 1.84 Å from the guest.", "guest's nearest atoms' distances, Å": {"N": [1.84]}, "guest's Bader charge, e": -1.13, "guest's Bader volume, Å³": 15.2, "guest's moment, μB": 0.0, "relaxation volume, Å³": 20.7, "atoms around the guest (x y z from it, Å)": "N 1.06 1.06 1.06; Zr 0.03 0.03 -2.40; Zr -2.40 0.03 0.03; Zr 0.03 -2.40 0.03; Zr 0.02 2.50 0.02; Zr 2.50 0.02 0.02; Zr 0.02 0.02 2.50; N -2.27 0.05 -2.27; N 0.05 -2.27 -2.27; N -2.27 -2.27 0.05; N -2.27 2.38 0.05; N 0.05 2.38 -2.27; N -2.27 0.05 2.38; N 2.38 0.05 -2.27; N 2.38 -2.27 0.05; N 0.05 -2.27 2.38"}, "the highest saddle, in r²SCAN": {"on a hop in which": "the guest moves 2.29 Å", "guest's nearest atoms' distances, Å": {"N": [1.82, 1.82], "Zr": [2.19, 2.19]}, "guest's Bader charge, e": 0.19, "guest's Bader volume, Å³": 9.7, "guest's moment, μB": 0.0, "relaxation volume, Å³": 18.0, "atoms around the guest (x y z from it, Å)": "N 1.28 -1.28 0.00; N -1.29 1.29 0.00; Zr 1.55 1.55 0.00; Zr -1.55 -1.55 0.00; Zr 1.15 -1.14 2.29; Zr -1.15 1.15 2.29; Zr 1.14 -1.15 -2.29; Zr -1.15 1.15 -2.29; N 1.19 1.20 2.27; N -1.20 -1.19 -2.27; N -1.19 -1.19 2.28; N 1.19 1.19 -2.28"}, "path": {"about": "Energies here are r²SCAN's with the quicker settings, over form A, which is the lowest with the final ones. These hops can be repeated without end, and each round advances the guest by 2.29 Å along [0 0 1] on average.", "forms": {"A": {"energy, eV": 0.0, "form": "The guest is on a site of N, 0.08 Å from its centre. An atom of N lies off the sites, 1.84 Å from the guest."}, "B": {"energy, eV": 0.1, "form": "The guest lies off the sites, 1.98 Å from the nearest."}}, "hops": [{"from": "B", "to": "B", "in which": "the guest moves 2.29 Å", "top, eV": 0.86}]}, "run_times": ["r²SCAN relaxation of the perfect supercell, in our DFT code (128 atoms): 57 s on 16 vCPUs (AMD EPYC).", "r²SCAN single points at the full cutoff, on the fine mesh with a search for lower electronic states, and on the coarse mesh, in our DFT code, 4 runs (128 to 129 atoms): 929 to 2,589 s each on 16 vCPUs (AMD EPYC, Intel Xeon).", "single points in PBEsol, RPBE, optB86b-vdW, in our DFT code, 2 runs (128 to 129 atoms): 121 to 420 s each on 8 vCPUs (AMD EPYC).", "relaxations of a reference crystal or molecule in each functional, in our DFT code, 8 runs (1 to 2 atoms): 6 to 15 s each on 8 vCPUs (AMD EPYC).", "a search for forms and paths with the learned potential PET-OMat-S 1.0, which only proposes structures (129 atoms): 317 s on 8 vCPUs (Intel Xeon).", "a stretch of the search for the lowest path, which is many r²SCAN relaxations and elastic bands, in our DFT code (129 atoms): 1,949 s on 16 vCPUs (AMD EPYC).", "single points in HSE06, in our DFT code (129 atoms): 56 s on one H200."]}